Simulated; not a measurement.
{"property": "local vibrational modes of a defect", "host": "zinc-blende InP", "formula": "InP", "defect": "N on a site of P paired with a vacancy of P", "symbol": "N_P–v_P", "charge": "+1", "space_group_of_the_host": "F-43m", "series": ["Local modes of N on a site of P paired with another defect, in zinc-blende InP", "Local modes of N_P–v_P in zinc-blende InP, by charge", "Local modes of N_P–v_P(+1) across hosts"], "method": "Every value is calculated by DFT, and not measured, in the plane-wave PAW program VASP 6.6.1, and is in the meta-GGA r²SCAN unless it's under another method's name. The cell has 64 sites, on the lattice of r²SCAN in our DFT code, with a shifted 2×2×2 k-mesh, a cutoff of 500 eV and the PAW files In_d, N_GW_new and P_GW. Its charge has a uniform background, and its forces no correction for that. Each run began with a rough one in PBEsol, from neutral atoms, whose mismatch in charge can set off a BRMIX warning there. The form and spin that it starts from were the lowest at this charge in HSE06, in a search of many sites, shapes and spins in our DFT code, on an earlier build, in which this charge is stable for some Fermi levels. That leaves out states whose carrier spreads into the host's bands. Such a search misses a lower form in about 4% of cases. r²SCAN relaxed that start, and moved the light atom (N#1) by ±0.02 Å along three axes. The other force constants began as the perfect supercell's in r²SCAN, with guessed springs for new bonds. Those that a local mode needs were then calculated, by further moves along it, until at least 95% of it lay along calculated moves. That analysis is by our own code. To compare methods, r²SCAN, the screened hybrid HSE06 and the GGAs PBEsol and RPBE were each set to relax the defect in a cell of 64 sites with one k-point, and to move it there along the highest of those modes, up to three (only the highest of a degenerate set), allowing for a small change in their shape. All keep that one lattice. Each method's own would change its values. There is no dispersion term, spin–orbit coupling, temperature or zero-point expansion of the lattice.", "lab_check": "For modes of heavier atoms, r²SCAN passed a check against 45 measured lines in semiconductors, with none in an oxide. It found no mode for one. Its harmonic values of the rest were 2.0% off on average and 9% at worst, and its changes between defects in one host were 8% off, with the right sign in 269 of the 270 that were over 3%. HSE06 was about 2% off, and PBEsol and RPBE 3 to 4% too low. Over both H and heavier atoms, 45 isotope shifts were 4.6% off. Most of the measured lines were read in abstracts, reviews and tables, and no mode in a gap of the host's bands was among them.", "known_error": "No larger cell was tried in this host. In silicon, a cell of this size with this k-mesh mostly gave wavenumbers up to 3% lower than one of 216 sites, and another structure for H beside Pt or Ag. Harder PAW files at 950 eV changed 115 defects' modes by 0.5% on average and 7% at most. Moving every atom changed three defects' by at most 0.2%. A mode near a band's edge can count as local in one cell and not in another, and one can be missed if it's weakly localised, above all in a gap, or if it lies mostly on a displaced neighbour. Under 1,000 cm⁻¹ HSE06's values, which come from its forces, are now and then rough. ", "definitions": "A local mode here lies outside the perfect crystal's phonon bands (over 1% above their top, or in a gap and 2.5% clear of them), and has at least 30% of its kinetic energy on the light atoms and their neighbours. The defect's other atoms may have modes of their own, which are given apart, and only where they were calculated and lie over 2% above the bands. The point group is that of the atoms within about 3 Å of the defect, to 0.05 Å. Modes that it makes degenerate are given as one, at their mean, since the cell's shape and its k-points can split them, and can lower the point group too. Wavenumbers are harmonic unless they're called anharmonic, and are for each element's commonest isotope. Whether a mode shows in infrared absorption or Raman scattering isn't calculated. A light atom's force constants and own wavenumbers are with every other atom held, along its three principal axes, and aren't lines of a spectrum. Its quartiles are those of the wavenumbers among which its kinetic energy along that axis is shared once all atoms move. Inside the host's bands these are rough, since they rest mostly on the perfect crystal's force constants, and are no sharp lines. A small v is a vacancy.", "notes": ["In the search r²SCAN preferred a somewhat different structure, so in r²SCAN this one may be metastable."], "structure_in_r²SCAN": {"shape": "One N lies on a 4-fold site of P, with 4 In at 2.17 to 2.30 Å. A 4-fold site of P is empty, 4.26 Å from the N. Of the host's other atoms, these have drawn together: In–In from 4.18 to 3.30 Å.", "point_group": "C1", "atoms_Å": {"N#1": "0.000 0.000 0.000", "In#2": "-1.105 1.090 1.515", "In#3": "1.294 1.350 -1.289", "In#4": "-1.387 -1.235 -1.324", "In#5": "1.325 -1.350 1.307"}, "largest_force_left_eV/Å": 0.006}, "electrons_in_r²SCAN": {"net_spin_μB": 0, "least_gap_within_one_spin_at_the_k_point_eV": 1.2, "energies_of_other_net_spins_above_it_unrelaxed_with_64_sites_and_one_k_point_eV": {"2 μB": 1.39}}, "top_of_the_host's_phonon_bands_in_r²SCAN": "341 cm⁻¹, from the force constants of a perfect cell of 216 sites. Those lack the long-range field of the longest longitudinal optical waves, which may lie higher, or in a gap. Without that field a gap among the optical bands can also close, and a mode in it then isn't listed.", "local_modes": [{"r²SCAN_wavenumber_cm⁻¹": 487, "degeneracy": 1, "lies": "43% above the host's phonon bands", "motion": "It mainly stretches In#2–N#1.", "shares_of_its_kinetic_energy": {"N#1": 0.94, "In#2": 0.04}, "moves_for_a_longest_of_1": {"N#1": "0.42 -0.35 -0.84", "In#2": "-0.03 0.03 0.05"}, "changes_of_bonds_with_those_moves": {"N#1–In#2": 1.05, "N#1–In#3": -0.52, "N#1–In#4": -0.44}, "direction_of_N#1's_move": "22° from a ⟨111⟩ direction", "isotopes_in_r²SCAN": [{"change": "¹⁵N in place of ¹⁴N at N#1", "wavenumber_cm⁻¹": 472, "shift_cm⁻¹": -15.5}], "by_method_with_64_sites_and_one_k_point_cm⁻¹": {"r²SCAN": 496, "HSE06": 502, "PBEsol": 481, "RPBE": 488}, "methods'_range_as_%_of_their_mean": 4.3}, {"r²SCAN_wavenumber_cm⁻¹": 424, "degeneracy": 1, "lies": "24% above the host's phonon bands", "shares_of_its_kinetic_energy": {"N#1": 0.94}, "moves_for_a_longest_of_1": {"N#1": "0.70 0.71 0.05"}, "changes_of_bonds_with_those_moves": {"N#1–In#3": -0.83, "N#1–In#4": 0.88}, "direction_of_N#1's_move": "3° from a ⟨110⟩ direction", "isotopes_in_r²SCAN": [{"change": "¹⁵N in place of ¹⁴N at N#1", "wavenumber_cm⁻¹": 411, "shift_cm⁻¹": -13.4}], "by_method_with_64_sites_and_one_k_point_cm⁻¹": {"r²SCAN": 417, "HSE06": 428, "PBEsol": 409, "RPBE": 421}, "methods'_range_as_%_of_their_mean": 4.6}, {"r²SCAN_wavenumber_cm⁻¹": 396, "degeneracy": 1, "lies": "16% above the host's phonon bands", "shares_of_its_kinetic_energy": {"N#1": 0.93}, "moves_for_a_longest_of_1": {"N#1": "-0.57 0.61 -0.55"}, "changes_of_bonds_with_those_moves": {"N#1–In#2": -0.24, "N#1–In#3": -0.36, "N#1–In#4": -0.36, "N#1–In#5": 1.04}, "direction_of_N#1's_move": "2° from a ⟨111⟩ direction", "isotopes_in_r²SCAN": [{"change": "¹⁵N in place of ¹⁴N at N#1", "wavenumber_cm⁻¹": 383, "shift_cm⁻¹": -12.3}], "by_method_with_64_sites_and_one_k_point_cm⁻¹": {"r²SCAN": 403, "HSE06": 396, "PBEsol": 379, "RPBE": 390}, "methods'_range_as_%_of_their_mean": 6.1}], "light_atoms_in_r²SCAN": [{"atom": "N#1", "neighbours_Å": {"In#2": 2.169, "In#3": 2.271, "In#4": 2.281, "In#5": 2.299}, "principal_axes": [{"axis": "-0.41 0.35 0.84", "force_constant_eV/Å²": 11.6, "own_wavenumber_cm⁻¹": 475, "quartiles_cm⁻¹": [490, 490, 490]}, {"axis": "-0.71 -0.71 -0.05", "force_constant_eV/Å²": 8.84, "own_wavenumber_cm⁻¹": 414, "quartiles_cm⁻¹": [420, 420, 420]}, {"axis": "-0.58 0.62 -0.54", "force_constant_eV/Å²": 7.67, "own_wavenumber_cm⁻¹": 386, "quartiles_cm⁻¹": [400, 400, 400]}]}], "bonds_by_method_with_64_sites_and_one_k_point_Å": {"N#1–In#2": {"r²SCAN": 2.163, "HSE06": 2.157, "PBEsol": 2.165, "RPBE": 2.176}}, "host_crystal": {"primitive_cell_Å": ["2.9534 -2.9534 0.0000", "-2.9534 0.0000 -2.9533", "2.9534 2.9534 0.0000"], "supercell_matrices": {"64 sites": [[-2, -4, -2], [-2, 0, 2], [-2, 0, -2]]}}, "run_times": ["r²SCAN relaxation, force constants and local modes, in VASP, in the small cell, on a 2×2×2 k-mesh (63 atoms): 3,745 s on 32 vCPUs (AMD EPYC).", "r²SCAN relaxation and displacements, in VASP, in the small cell (63 atoms): 2,415 s on 16 vCPUs (AMD EPYC).", "HSE06 relaxation and displacements, in VASP, in the small cell (63 atoms): 2,747 s on 32 vCPUs (Intel Xeon).", "PBEsol relaxation and displacements, in VASP, in the small cell (63 atoms): 526 s on 16 vCPUs (AMD EPYC).", "RPBE relaxation and displacements, in VASP, in the small cell (63 atoms): 1,458 s on 16 vCPUs (AMD EPYC).", "r²SCAN single point at another spin, in VASP, in the small cell (63 atoms): 292 s on 16 vCPUs (AMD EPYC)."]}